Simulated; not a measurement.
{"series": "Pairs of a vacancy of F with a defect on a site of F in fluorite-type CaF2, at the charge -1", "what_changes": "the partner", "about": "These values are gathered from the members' own records, and the series may have further members that aren't given here. A pair of members is compared in the methods that have both. The methods disagree on it if two put it in opposite orders, each by more than any stated margin, and it's otherwise too close to tell if one is within that margin. Signs are counted likewise. A percentage is null where the mean size is within the margin. Agreement between methods doesn't show that they're right.", "quantities": [{"quantity": "the relaxation volume with the Fermi level tied to the valence band's edge, in Å³", "methods_and_checks": ["Plane-wave PAW DFT, from supercells' stresses, with each method on its own lattice. Against measurements, and as a share of their mean size, HSE06 missed the volumes of 12 dopants in Si, Ge, GaAs and diamond by 20% on average, the pressure shifts of 16 levels in Si, Ge, GaAs and InP by 19%, and the traceless dipoles of 6 defects in Si and diamond by 26%, with every clear sign right. Most of those levels' shifts are largely the band's own. No other host was checked, and so no oxide or nitride."], "members": [{"member": "O on a site of F", "HSE06": 6.4, "DD-r²SCAN": 6.1, "r²SCAN": 5.9}, {"member": "a vacancy of F", "HSE06": 9.6, "DD-r²SCAN": 9.3, "r²SCAN": 8.8}], "agreement": {"margin": 0.7, "all methods": {"on_each_member's_sign": {"agree": 2, "disagree": 0}, "on_each_pair's_order": {"agree": 1, "disagree": 0}}, "DD-r²SCAN against HSE06": {"on_each_member's_sign": {"agree": 2, "disagree": 0}, "on_each_pair's_order": {"agree": 1, "disagree": 0}, "mean_difference": -0.3, "mean_absolute_difference_as_percent_of_the_mean_size": 3.7, "mean_absolute_difference_in_changes_between_members_as_percent_of_their_mean_size": 0.0}, "r²SCAN against HSE06": {"on_each_member's_sign": {"agree": 2, "disagree": 0}, "on_each_pair's_order": {"agree": 1, "disagree": 0}, "mean_difference": -0.65, "mean_absolute_difference_as_percent_of_the_mean_size": 8.1, "mean_absolute_difference_in_changes_between_members_as_percent_of_their_mean_size": 9.4}}}]}